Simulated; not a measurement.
{"formula": "Y3MnGa3", "space_group": "C2/m", "property": "Bader charges", "method": {"name": "r²SCAN, with Bader's analysis of the density", "program": "our DFT code", "known_error": "In our tests on over 100 crystals, our DFT code's and VASP's mean charges of an element differed by 0.01 e in the median, and by about 0.3 e at most, in perchlorates, where our DFT code's match a calculation with all the electrons."}, "notes": ["Sites are numbered by element in the order of the structure's list, and are given only where an element's atoms differ by 0.05 e or more.", "A Bader charge is not an oxidation state: in a salt it's usually smaller, and in an alloy it also counts how the atoms share the space.", "Our own script averages the atoms' charges, and gives any maximum of the density on a bond between two like atoms of a non-metal or metalloid to those atoms.", "Electrons between the atoms, as in an electride, count as an atom's unless the density has a maximum there.", "The remaining notes are on the crystal's structure and ground state.", "r²SCAN can give a metal moments that are too large, or that the real one lacks, and can choose the wrong order."], "structure": {"cell": {"a": 11.015, "b": 4.318, "c": 14.09, "beta": 110.03}, "sites": [["Y", "4i", 0.0224, 0, 0.3779], ["Y", "4i", 0.1041, 0, 0.9209], ["Y", "4i", 0.2399, 0, 0.2278], ["Mn", "4i", 0.2577, 0, 0.595], ["Ga", "4i", 0.3691, 0, 0.4562], ["Ga", "4i", 0.3925, 0, 0.9252], ["Ga", "4i", 0.4644, 0, 0.7678]], "relaxed_in": "r²SCAN", "starting_structure": "a guess, made by putting other elements into a known structure and scaling its cell"}, "values": {"mean_charges_e": {"Y": 1.56, "Mn": -0.15, "Ga": -1.51}, "charges_of_unlike_sites_e": {"Ga1": -1.25, "Ga2": -1.56, "Ga3": -1.71}, "mean_basin_volumes_Å3": {"Y": 17.8, "Mn": 19.2, "Ga": 28.2}}, "ground_state": {"method": "r²SCAN", "program": "our DFT code", "energy_above_hull_meV_per_atom": 9, "magnetic_order": "ferromagnetic"}, "run_times": {"this_property": ["Our DFT code, r²SCAN single point with Bader charges (14 atoms, 384 k-points, spin-polarised): 67 s on 16 vCPUs (AMD EPYC)."]}}